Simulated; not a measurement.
{"series": "Ideal strengths of hcp Ru", "what_changes": "the load", "about": "These values are gathered from the members' own records, and the series may have further members that aren't given here. A pair of members is compared in the methods that have both. The methods disagree on it if two put it in opposite orders, each by more than any stated margin, and it's otherwise too close to tell if one is within that margin. Signs are counted likewise. A percentage is null where the mean size is within the margin. Agreement between methods doesn't show that they're right.", "quantities": [{"quantity": "the peak stress, in GPa", "methods_and_checks": [{"for": ["tension along [0 0 0 1]", "tension along [1 0 -1 0]", "tension along [1 0 -1 1]", "tension along [2 -1 -1 0]", "tension along [2 -1 -1 3]"], "about": "The ideal strength is the first peak of the true stress against the engineering strain, along a path that keeps the cell's periodicity and the symmetry that the load leaves. It is an upper bound for a crystal with no defects, and real ones usually fail far below it. Each functional followed its own path in VASP 6.6.1 (a patched build). On the cases calculated so far, the main method missed its check against published measurements, most of them taken from abstracts or at second hand: the limit in tension should be at least the strength of the best whiskers, nanowires and sheets, and was 2.4 times that at the median of 31 axes. But it was over 10% below in 5, mostly fcc metals along [1 1 0], whose measurements are themselves doubtful. Over all, the order was right in 84% of the pairs whose measurements differ by over 30%."}, {"for": ["compression along [0 0 0 1]", "compression along [1 0 -1 0]", "compression along [2 -1 -1 0]", "uniaxial strain normal to (0 0 0 1)", "uniaxial strain normal to (1 0 -1 0)", "uniaxial strain normal to (1 1 -2 0)", "biaxial tension in (0 0 0 1)", "biaxial tension in (1 0 -1 0)", "biaxial tension in (1 1 -2 0)", "hydrostatic tension"], "about": "The ideal strength is the first peak of the true stress against the engineering strain, along a path that keeps the cell's periodicity and the symmetry that the load leaves. It is an upper bound for a crystal with no defects, and real ones usually fail far below it. Each functional followed its own path in VASP 6.6.1 (a patched build). Values of this sort haven't been checked against measurements."}, {"for": ["shear on (0 0 0 1) along [1 -1 0 0]", "shear on (0 0 0 1) along [2 -1 -1 0]", "shear on (1 0 -1 0) along [-1 2 -1 0]", "shear on (1 0 -1 0) along [0 0 0 1]", "shear on (1 0 -1 1) along [-1 2 -1 0]", "shear on (1 1 -2 0) along [0 0 0 1]", "shear on (1 1 -2 2) along [-1 -1 2 3]", "shear on (1 1 -2 2) along [1 1 -2 -3]"], "about": "The ideal strength is the first peak of the true stress against the engineering strain, along a path that keeps the cell's periodicity and the symmetry that the load leaves. It is an upper bound for a crystal with no defects, and real ones usually fail far below it. Each functional followed its own path in VASP 6.6.1 (a patched build). On the cases calculated so far, the main method missed its check against published measurements, most of them taken from abstracts or at second hand: a crystal's lowest limit in shear differed from the stress at an indenter's first pop-in by 38% (1.9 GPa) at the median of 22 crystals, and was the higher in 12, and the order was right in 83% of the pairs whose measurements differ by over 30%."}], "members": [{"member": "tension along [0 0 0 1]", "note": "In r²SCAN the path becomes unstable at about 7.2% strain and 34.7 GPa, which is 65% of its highest stress, by a soft phonon at q = (0, 0.333, 0). Beyond that the crystal would leave this path. It may fail there, or turn into a less symmetric form that carries more, which wasn't followed.", "r2SCAN": 53.2, "PBEsol": 54.9, "RPBE": 46.8}, {"member": "tension along [1 0 -1 0]", "r2SCAN": 40.5, "PBEsol": 42.7, "RPBE": 36.2}, {"member": "tension along [1 0 -1 1]", "r2SCAN": 29.4, "PBEsol": 30.7, "RPBE": 26.1}, {"member": "tension along [2 -1 -1 0]", "r2SCAN": 30.9, "PBEsol": 32.1, "RPBE": 27.5}, {"member": "tension along [2 -1 -1 3]", "note": "In r²SCAN the path becomes unstable at about 5.2% strain and 22.4 GPa, which is 70% of its highest stress, by a soft phonon at q = (0, 0.5, 0). Beyond that the crystal would leave this path. It may fail there, or turn into a less symmetric form that carries more, which wasn't followed.", "r2SCAN": 32.1, "PBEsol": 33.5, "RPBE": 28.5}, {"member": "compression along [0 0 0 1]", "r2SCAN": 72.6, "PBEsol": 77.7, "RPBE": 66.0}, {"member": "compression along [1 0 -1 0]", "note": "In r²SCAN the path becomes unstable at about 10.1% strain and 61.8 GPa, which is 92% of its highest stress, by a soft phonon at q = (0, 0.5, 0.5). Beyond that the crystal would leave this path. It may fail there, or turn into a less symmetric form that carries more, which wasn't followed.", "r2SCAN": 67.1, "PBEsol": 69.2, "RPBE": 60.4}, {"member": "compression along [2 -1 -1 0]", "note": "In r²SCAN the path becomes unstable at about 13.0% strain and 106.1 GPa, which is 88% of its highest stress, by a soft phonon at q = (0.5, 0, 0.5). Beyond that the crystal would leave this path. It may fail there, or turn into a less symmetric form that carries more, which wasn't followed.", "r2SCAN": 120.8, "PBEsol": 127.7, "RPBE": 110.7}, {"member": "shear on (0 0 0 1) along [1 -1 0 0]", "r2SCAN": 17.8, "PBEsol": 18.5, "RPBE": 15.8}, {"member": "shear on (0 0 0 1) along [2 -1 -1 0]", "note": "In r²SCAN the path becomes unstable at about 9.0% strain and 15.4 GPa, which is 78% of its highest stress, by a soft phonon at q = (0, 0.5, 0). Beyond that the crystal would leave this path. It may fail there, or turn into a less symmetric form that carries more, which wasn't followed.", "r2SCAN": 19.7, "PBEsol": 20.5, "RPBE": 17.6}, {"member": "shear on (1 0 -1 0) along [-1 2 -1 0]", "note": "In r²SCAN the path becomes unstable at about 11.5% strain and 20.0 GPa, which is 84% of its highest stress, by a soft phonon at q = (0, 0.5, 0). Beyond that the crystal would leave this path. It may fail there, or turn into a less symmetric form that carries more, which wasn't followed.", "r2SCAN": 23.8, "PBEsol": 24.6, "RPBE": 21.2}, {"member": "shear on (1 0 -1 0) along [0 0 0 1]", "r2SCAN": 19.1, "PBEsol": 19.8, "RPBE": 16.9}, {"member": "shear on (1 0 -1 1) along [-1 2 -1 0]", "note": "In r²SCAN the path becomes unstable at about 11.4% strain and 20.1 GPa, which is 77% of its highest stress, by a soft phonon at q = (0.5, 0, 0). Beyond that the crystal would leave this path. It may fail there, or turn into a less symmetric form that carries more, which wasn't followed.", "r2SCAN": 26.2, "PBEsol": 27.2, "RPBE": 23.4}, {"member": "shear on (1 1 -2 0) along [0 0 0 1]", "note": "In r²SCAN the path becomes unstable at about 10.6% strain and 17.9 GPa, which is 83% of its highest stress, by a soft phonon at q = (0.5, -0.5, 0). Beyond that the crystal would leave this path. It may fail there, or turn into a less symmetric form that carries more, which wasn't followed.", "r2SCAN": 21.4, "PBEsol": 22.5, "RPBE": 19.1}, {"member": "shear on (1 1 -2 2) along [-1 -1 2 3]", "note": "In r²SCAN the path becomes unstable at about 7.6% strain and 16.2 GPa, which is 65% of its highest stress, by a soft phonon at q = (0.5, -0.5, 0). Beyond that the crystal would leave this path. It may fail there, or turn into a less symmetric form that carries more, which wasn't followed.", "r2SCAN": 24.8, "PBEsol": 25.6, "RPBE": 22.1}, {"member": "shear on (1 1 -2 2) along [1 1 -2 -3]", "r2SCAN": 23.8, "PBEsol": 24.9, "RPBE": 21.3}, {"member": "uniaxial strain normal to (0 0 0 1)", "note": "In r²SCAN the path becomes unstable at about 7.2% strain and 36.9 GPa, which is 64% of its highest stress, by a soft phonon at q = (0, 0.333, 0). Beyond that the crystal would leave this path. It may fail there, or turn into a less symmetric form that carries more, which wasn't followed.", "r2SCAN": 57.4, "PBEsol": 59.2, "RPBE": 50.1}, {"member": "uniaxial strain normal to (1 0 -1 0)", "note": "In r²SCAN the path becomes unstable at about 13.3% strain and 45.4 GPa, which is 92% of its highest stress, by a soft phonon at q = (0.625, -0.25, 0.5). Beyond that the crystal would leave this path. It may fail there, or turn into a less symmetric form that carries more, which wasn't followed.", "r2SCAN": 49.4, "PBEsol": 51.9, "RPBE": 43.3}, {"member": "uniaxial strain normal to (1 1 -2 0)", "note": "In r²SCAN the path becomes unstable at about 11.9% strain and 40.7 GPa, which is 90% of its highest stress, by a soft phonon at q = (0, 0.5, 0.5). Beyond that the crystal would leave this path. It may fail there, or turn into a less symmetric form that carries more, which wasn't followed.", "r2SCAN": 45.0, "PBEsol": 46.8, "RPBE": 39.3}, {"member": "biaxial tension in (0 0 0 1)", "r2SCAN": 36.2, "PBEsol": 38.4, "RPBE": 32.3}, {"member": "biaxial tension in (1 0 -1 0)", "note": "In r²SCAN the path becomes unstable at about 5.5% strain and 29.7 GPa, which is 67% of its highest stress, by a soft phonon at q = (0.5, 0, 0). Beyond that the crystal would leave this path. It may fail there, or turn into a less symmetric form that carries more, which wasn't followed.", "r2SCAN": 44.7, "PBEsol": 46.3, "RPBE": 39.5}, {"member": "biaxial tension in (1 1 -2 0)", "note": "In r²SCAN the path becomes unstable at about 6.6% strain and 34.6 GPa, which is 73% of its highest stress, by a soft phonon at q = (0.25, 0.25, 0). Beyond that the crystal would leave this path. It may fail there, or turn into a less symmetric form that carries more, which wasn't followed.", "r2SCAN": 47.6, "PBEsol": 49.6, "RPBE": 41.9}, {"member": "hydrostatic tension", "note": "In r²SCAN the path becomes unstable at about 8.1% strain and 44.3 GPa, which is 90% of its highest stress, by a soft phonon at q = (0, 0.333, 0). Beyond that the crystal would leave this path. It may fail there, or turn into a less symmetric form that carries more, which wasn't followed.", "r2SCAN": 49.4, "PBEsol": 50.9, "RPBE": 42.4}], "agreement": {"margin": 0.2, "all methods": {"on_each_member's_sign": {"agree": 23, "disagree": 0}, "on_each_pair's_order": {"agree": 250, "disagree": 0, "too_close_to_tell": 3}}, "PBEsol against r2SCAN": {"on_each_member's_sign": {"agree": 23, "disagree": 0}, "on_each_pair's_order": {"agree": 251, "disagree": 0, "too_close_to_tell": 2}, "mean_difference": 1.84, "mean_absolute_difference_as_percent_of_the_mean_size": 4.4, "mean_absolute_difference_in_changes_between_members_as_percent_of_their_mean_size": 5.4}, "RPBE against r2SCAN": {"on_each_member's_sign": {"agree": 23, "disagree": 0}, "on_each_pair's_order": {"agree": 250, "disagree": 0, "too_close_to_tell": 3}, "mean_difference": -4.54, "mean_absolute_difference_as_percent_of_the_mean_size": 11.0, "mean_absolute_difference_in_changes_between_members_as_percent_of_their_mean_size": 10.3}}}, {"quantity": "the strain at the peak, in per cent", "methods_and_checks": [{"for": ["tension along [0 0 0 1]", "tension along [1 0 -1 0]", "tension along [1 0 -1 1]", "tension along [2 -1 -1 0]", "tension along [2 -1 -1 3]"], "about": "The ideal strength is the first peak of the true stress against the engineering strain, along a path that keeps the cell's periodicity and the symmetry that the load leaves. It is an upper bound for a crystal with no defects, and real ones usually fail far below it. Each functional followed its own path in VASP 6.6.1 (a patched build). On the cases calculated so far, the main method missed its check against published measurements, most of them taken from abstracts or at second hand: the limit in tension should be at least the strength of the best whiskers, nanowires and sheets, and was 2.4 times that at the median of 31 axes. But it was over 10% below in 5, mostly fcc metals along [1 1 0], whose measurements are themselves doubtful. Over all, the order was right in 84% of the pairs whose measurements differ by over 30%."}, {"for": ["compression along [0 0 0 1]", "compression along [1 0 -1 0]", "compression along [2 -1 -1 0]", "uniaxial strain normal to (0 0 0 1)", "uniaxial strain normal to (1 0 -1 0)", "uniaxial strain normal to (1 1 -2 0)", "biaxial tension in (0 0 0 1)", "biaxial tension in (1 0 -1 0)", "biaxial tension in (1 1 -2 0)", "hydrostatic tension"], "about": "The ideal strength is the first peak of the true stress against the engineering strain, along a path that keeps the cell's periodicity and the symmetry that the load leaves. It is an upper bound for a crystal with no defects, and real ones usually fail far below it. Each functional followed its own path in VASP 6.6.1 (a patched build). Values of this sort haven't been checked against measurements."}, {"for": ["shear on (0 0 0 1) along [1 -1 0 0]", "shear on (0 0 0 1) along [2 -1 -1 0]", "shear on (1 0 -1 0) along [-1 2 -1 0]", "shear on (1 0 -1 0) along [0 0 0 1]", "shear on (1 0 -1 1) along [-1 2 -1 0]", "shear on (1 1 -2 0) along [0 0 0 1]", "shear on (1 1 -2 2) along [-1 -1 2 3]", "shear on (1 1 -2 2) along [1 1 -2 -3]"], "about": "The ideal strength is the first peak of the true stress against the engineering strain, along a path that keeps the cell's periodicity and the symmetry that the load leaves. It is an upper bound for a crystal with no defects, and real ones usually fail far below it. Each functional followed its own path in VASP 6.6.1 (a patched build). On the cases calculated so far, the main method missed its check against published measurements, most of them taken from abstracts or at second hand: a crystal's lowest limit in shear differed from the stress at an indenter's first pop-in by 38% (1.9 GPa) at the median of 22 crystals, and was the higher in 12, and the order was right in 83% of the pairs whose measurements differ by over 30%."}], "members": [{"member": "tension along [0 0 0 1]", "note": "In r²SCAN the path becomes unstable at about 7.2% strain and 34.7 GPa, which is 65% of its highest stress, by a soft phonon at q = (0, 0.333, 0). Beyond that the crystal would leave this path. It may fail there, or turn into a less symmetric form that carries more, which wasn't followed.", "r2SCAN": 17.5, "PBEsol": 17.5, "RPBE": 17.5}, {"member": "tension along [1 0 -1 0]", "r2SCAN": 15.0, "PBEsol": 16.2, "RPBE": 16.2}, {"member": "tension along [1 0 -1 1]", "r2SCAN": 10.0, "PBEsol": 10.0, "RPBE": 9.6}, {"member": "tension along [2 -1 -1 0]", "r2SCAN": 12.5, "PBEsol": 12.5, "RPBE": 12.5}, {"member": "tension along [2 -1 -1 3]", "note": "In r²SCAN the path becomes unstable at about 5.2% strain and 22.4 GPa, which is 70% of its highest stress, by a soft phonon at q = (0, 0.5, 0). Beyond that the crystal would leave this path. It may fail there, or turn into a less symmetric form that carries more, which wasn't followed.", "r2SCAN": 11.1, "PBEsol": 11.3, "RPBE": 11.1}, {"member": "compression along [0 0 0 1]", "r2SCAN": 14.0, "PBEsol": 15.1, "RPBE": 14.0}, {"member": "compression along [1 0 -1 0]", "note": "In r²SCAN the path becomes unstable at about 10.1% strain and 61.8 GPa, which is 92% of its highest stress, by a soft phonon at q = (0, 0.5, 0.5). Beyond that the crystal would leave this path. It may fail there, or turn into a less symmetric form that carries more, which wasn't followed.", "r2SCAN": 12.0, "PBEsol": 12.0, "RPBE": 12.0}, {"member": "compression along [2 -1 -1 0]", "note": "In r²SCAN the path becomes unstable at about 13.0% strain and 106.1 GPa, which is 88% of its highest stress, by a soft phonon at q = (0.5, 0, 0.5). Beyond that the crystal would leave this path. It may fail there, or turn into a less symmetric form that carries more, which wasn't followed.", "r2SCAN": 15.3, "PBEsol": 16.0, "RPBE": 15.3}, {"member": "shear on (0 0 0 1) along [1 -1 0 0]", "r2SCAN": 12.2, "PBEsol": 12.2, "RPBE": 12.2}, {"member": "shear on (0 0 0 1) along [2 -1 -1 0]", "note": "In r²SCAN the path becomes unstable at about 9.0% strain and 15.4 GPa, which is 78% of its highest stress, by a soft phonon at q = (0, 0.5, 0). Beyond that the crystal would leave this path. It may fail there, or turn into a less symmetric form that carries more, which wasn't followed.", "r2SCAN": 15.9, "PBEsol": 15.9, "RPBE": 15.8}, {"member": "shear on (1 0 -1 0) along [-1 2 -1 0]", "note": "In r²SCAN the path becomes unstable at about 11.5% strain and 20.0 GPa, which is 84% of its highest stress, by a soft phonon at q = (0, 0.5, 0). Beyond that the crystal would leave this path. It may fail there, or turn into a less symmetric form that carries more, which wasn't followed.", "r2SCAN": 17.5, "PBEsol": 17.5, "RPBE": 17.5}, {"member": "shear on (1 0 -1 0) along [0 0 0 1]", "r2SCAN": 14.0, "PBEsol": 13.5, "RPBE": 13.4}, {"member": "shear on (1 0 -1 1) along [-1 2 -1 0]", "note": "In r²SCAN the path becomes unstable at about 11.4% strain and 20.1 GPa, which is 77% of its highest stress, by a soft phonon at q = (0.5, 0, 0). Beyond that the crystal would leave this path. It may fail there, or turn into a less symmetric form that carries more, which wasn't followed.", "r2SCAN": 18.8, "PBEsol": 18.8, "RPBE": 18.8}, {"member": "shear on (1 1 -2 0) along [0 0 0 1]", "note": "In r²SCAN the path becomes unstable at about 10.6% strain and 17.9 GPa, which is 83% of its highest stress, by a soft phonon at q = (0.5, -0.5, 0). Beyond that the crystal would leave this path. It may fail there, or turn into a less symmetric form that carries more, which wasn't followed.", "r2SCAN": 17.5, "PBEsol": 17.5, "RPBE": 17.5}, {"member": "shear on (1 1 -2 2) along [-1 -1 2 3]", "note": "In r²SCAN the path becomes unstable at about 7.6% strain and 16.2 GPa, which is 65% of its highest stress, by a soft phonon at q = (0.5, -0.5, 0). Beyond that the crystal would leave this path. It may fail there, or turn into a less symmetric form that carries more, which wasn't followed.", "r2SCAN": 15.1, "PBEsol": 15.2, "RPBE": 15.1}, {"member": "shear on (1 1 -2 2) along [1 1 -2 -3]", "r2SCAN": 17.5, "PBEsol": 17.5, "RPBE": 17.5}, {"member": "uniaxial strain normal to (0 0 0 1)", "note": "In r²SCAN the path becomes unstable at about 7.2% strain and 36.9 GPa, which is 64% of its highest stress, by a soft phonon at q = (0, 0.333, 0). Beyond that the crystal would leave this path. It may fail there, or turn into a less symmetric form that carries more, which wasn't followed.", "r2SCAN": 18.0, "PBEsol": 18.0, "RPBE": 18.0}, {"member": "uniaxial strain normal to (1 0 -1 0)", "note": "In r²SCAN the path becomes unstable at about 13.3% strain and 45.4 GPa, which is 92% of its highest stress, by a soft phonon at q = (0.625, -0.25, 0.5). Beyond that the crystal would leave this path. It may fail there, or turn into a less symmetric form that carries more, which wasn't followed.", "r2SCAN": 19.4, "PBEsol": 21.0, "RPBE": 18.0}, {"member": "uniaxial strain normal to (1 1 -2 0)", "note": "In r²SCAN the path becomes unstable at about 11.9% strain and 40.7 GPa, which is 90% of its highest stress, by a soft phonon at q = (0, 0.5, 0.5). Beyond that the crystal would leave this path. It may fail there, or turn into a less symmetric form that carries more, which wasn't followed.", "r2SCAN": 18.0, "PBEsol": 18.0, "RPBE": 18.0}, {"member": "biaxial tension in (0 0 0 1)", "r2SCAN": 12.0, "PBEsol": 13.0, "RPBE": 12.0}, {"member": "biaxial tension in (1 0 -1 0)", "note": "In r²SCAN the path becomes unstable at about 5.5% strain and 29.7 GPa, which is 67% of its highest stress, by a soft phonon at q = (0.5, 0, 0). Beyond that the crystal would leave this path. It may fail there, or turn into a less symmetric form that carries more, which wasn't followed.", "r2SCAN": 13.0, "PBEsol": 13.1, "RPBE": 13.2}, {"member": "biaxial tension in (1 1 -2 0)", "note": "In r²SCAN the path becomes unstable at about 6.6% strain and 34.6 GPa, which is 73% of its highest stress, by a soft phonon at q = (0.25, 0.25, 0). Beyond that the crystal would leave this path. It may fail there, or turn into a less symmetric form that carries more, which wasn't followed.", "r2SCAN": 14.0, "PBEsol": 14.0, "RPBE": 14.0}, {"member": "hydrostatic tension", "note": "In r²SCAN the path becomes unstable at about 8.1% strain and 44.3 GPa, which is 90% of its highest stress, by a soft phonon at q = (0, 0.333, 0). Beyond that the crystal would leave this path. It may fail there, or turn into a less symmetric form that carries more, which wasn't followed.", "r2SCAN": 14.0, "PBEsol": 14.0, "RPBE": 14.0}], "agreement": {"margin": 2.0, "all methods": {"on_each_member's_sign": {"agree": 23, "disagree": 0}, "on_each_pair's_order": {"agree": 140, "disagree": 0, "too_close_to_tell": 113}}, "PBEsol against r2SCAN": {"on_each_member's_sign": {"agree": 23, "disagree": 0}, "on_each_pair's_order": {"agree": 142, "disagree": 0, "too_close_to_tell": 111}, "mean_difference": 0.239, "mean_absolute_difference_as_percent_of_the_mean_size": 1.9, "mean_absolute_difference_in_changes_between_members_as_percent_of_their_mean_size": 15.2}, "RPBE against r2SCAN": {"on_each_member's_sign": {"agree": 23, "disagree": 0}, "on_each_pair's_order": {"agree": 146, "disagree": 0, "too_close_to_tell": 107}, "mean_difference": -0.0478, "mean_absolute_difference_as_percent_of_the_mean_size": 1.1, "mean_absolute_difference_in_changes_between_members_as_percent_of_their_mean_size": 10.4}}}]}